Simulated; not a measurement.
{"series": "Substitutes for Nb, and its vacancy, at the 1/2⟨111⟩ screw dislocation in Nb", "what_changes": "the defect", "about": "These values are gathered from the members' own records, and the series may have further members that aren't given here. A pair of members is compared in the methods that have both. The methods disagree on it if two put it in opposite orders, each by more than any stated margin, and it's otherwise too close to tell if one is within that margin. Signs are counted likewise. A percentage is null where the mean size is within the margin. Agreement between methods doesn't show that they're right.", "quantities": [{"quantity": "the binding energy at the best place found, in eV (positive for attraction)", "methods_and_checks": ["Plane-wave PAW DFT, on periodic arrays of dislocations 1 to 4 nm apart. PBEsol relaxed the structures, or RPBE those of Fe, Co and Ni, and the other methods are single points. This kind of calculation narrowly missed its check against measurements. r²SCAN gave 9 of 13 bindings within a factor of 1.5 (median error 18%), while H in Al, N in Fe, O in Ta and Ag in Al were 36 to 70% too weak. Differences between like cases had 13 of 16 signs right, but a median error of 53%, where 50% was allowed. That covers only the hosts Al, Fe, Ni, Cu, Ag, Ta and W."], "members": [{"member": "vacancy", "PBEsol": 0.56, "r²SCAN": 0.54, "RPBE": 0.51}, {"member": "Mg", "PBEsol": 0.04, "r²SCAN": 0.01, "RPBE": 0.03}, {"member": "Al", "PBEsol": 0.03, "r²SCAN": 0.05, "RPBE": 0.07}, {"member": "Si", "PBEsol": 0.2, "r²SCAN": 0.25, "RPBE": 0.26}, {"member": "P", "PBEsol": 0.51, "r²SCAN": 0.56, "RPBE": 0.59}, {"member": "S", "PBEsol": 0.86, "r²SCAN": 0.9, "RPBE": 0.86}, {"member": "Ar", "PBEsol": 0.57, "r²SCAN": 0.53, "RPBE": 0.6}, {"member": "Sc", "PBEsol": 0.26, "r²SCAN": 0.21, "RPBE": 0.22}, {"member": "Ti", "PBEsol": 0.14, "r²SCAN": 0.12, "RPBE": 0.12}, {"member": "V", "note": "Its record lists doubts.", "PBEsol": 0.04, "r²SCAN": -0.02, "RPBE": 0.04}, {"member": "Cr", "note": "Its record lists doubts.", "PBEsol": 0.02, "r²SCAN": -0.02, "RPBE": 0.03}, {"member": "Mn", "note": "Its record lists doubts.", "PBEsol": 0.0, "r²SCAN": 0.0, "RPBE": 0.01}, {"member": "Fe", "note": "Its record lists doubts.", "PBEsol": -0.02, "r²SCAN": 0.01, "RPBE": 0.0}, {"member": "Co", "note": "Its record lists doubts.", "PBEsol": -0.04, "r²SCAN": 0.0, "RPBE": -0.02}, {"member": "Cu", "PBEsol": 0.09, "r²SCAN": 0.11, "RPBE": 0.11}, {"member": "Zn", "PBEsol": 0.1, "r²SCAN": 0.12, "RPBE": 0.12}, {"member": "Ga", "PBEsol": 0.1, "r²SCAN": 0.12, "RPBE": 0.13}, {"member": "Ge", "PBEsol": 0.16, "r²SCAN": 0.2, "RPBE": 0.21}, {"member": "Y", "PBEsol": 0.41, "r²SCAN": 0.37, "RPBE": 0.36}, {"member": "Mo", "note": "Its record lists doubts.", "PBEsol": -0.01, "r²SCAN": -0.01, "RPBE": -0.01}, {"member": "Ru", "note": "Its record lists doubts.", "PBEsol": -0.06, "r²SCAN": -0.04, "RPBE": -0.04}, {"member": "Rh", "note": "Its record lists doubts.", "PBEsol": -0.08, "r²SCAN": -0.06, "RPBE": -0.05}, {"member": "Pd", "note": "Its record lists doubts.", "PBEsol": -0.09, "r²SCAN": -0.07, "RPBE": -0.07}, {"member": "Ag", "note": "Its record lists doubts.", "PBEsol": -0.09, "r²SCAN": -0.08, "RPBE": -0.07}, {"member": "In", "note": "Its record lists doubts.", "PBEsol": -0.1, "r²SCAN": -0.09, "RPBE": -0.07}, {"member": "Sn", "note": "Its record lists doubts.", "PBEsol": -0.07, "r²SCAN": -0.09, "RPBE": -0.04}, {"member": "Sb", "note": "Its record lists doubts.", "PBEsol": -0.01, "r²SCAN": -0.01, "RPBE": 0.04}, {"member": "Hf", "PBEsol": 0.18, "r²SCAN": 0.14, "RPBE": 0.15}, {"member": "Ta", "note": "Its record lists doubts.", "PBEsol": 0.0, "r²SCAN": -0.01, "RPBE": 0.0}, {"member": "W", "note": "Its record lists doubts.", "PBEsol": -0.02, "r²SCAN": -0.02, "RPBE": -0.01}, {"member": "Re", "note": "Its record lists doubts.", "PBEsol": -0.05, "r²SCAN": -0.03, "RPBE": -0.03}, {"member": "Os", "note": "Its record lists doubts.", "PBEsol": -0.07, "r²SCAN": -0.05, "RPBE": -0.05}, {"member": "Ir", "note": "Its record lists doubts.", "PBEsol": -0.09, "r²SCAN": -0.07, "RPBE": -0.06}, {"member": "Pt", "note": "Its record lists doubts.", "PBEsol": -0.1, "r²SCAN": -0.08, "RPBE": -0.08}, {"member": "Au", "note": "Its record lists doubts.", "PBEsol": -0.12, "r²SCAN": -0.1, "RPBE": -0.09}, {"member": "Bi", "note": "Its record lists doubts.", "PBEsol": -0.08, "r²SCAN": -0.11, "RPBE": -0.04}], "agreement": {"margin": 0.03, "all methods": {"on_each_member's_sign": {"agree": 24, "disagree": 0, "too_close_to_tell": 12}, "on_each_pair's_order": {"agree": 477, "disagree": 2, "too_close_to_tell": 151}}, "r²SCAN against PBEsol": {"on_each_member's_sign": {"agree": 24, "disagree": 0, "too_close_to_tell": 12}, "on_each_pair's_order": {"agree": 486, "disagree": 1, "too_close_to_tell": 143}, "mean_difference": 0.00306, "mean_absolute_difference_as_percent_of_the_mean_size": 16.9, "mean_absolute_difference_in_changes_between_members_as_percent_of_their_mean_size": 14.8}, "RPBE against PBEsol": {"on_each_member's_sign": {"agree": 25, "disagree": 0, "too_close_to_tell": 11}, "on_each_pair's_order": {"agree": 501, "disagree": 2, "too_close_to_tell": 127}, "mean_difference": 0.0156, "mean_absolute_difference_as_percent_of_the_mean_size": 17.9, "mean_absolute_difference_in_changes_between_members_as_percent_of_their_mean_size": 13.5}}}]}